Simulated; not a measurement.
{"formula": "GeTa2O6", "space_group": "Cc", "property": "Raman spectrum", "method": {"name": "harmonic modes at Γ, from force constants, Born charges and Raman tensors by perturbation theory in r²SCAN, with Placzek's formula for a powder's areas at 532 nm and 300 K, off resonance", "program": "The DFT code, with our own scripts for the modes, their symmetries and their areas", "known_error": "In our tests on 40 insulators, half of 110 measured Raman lines were met within 1.4%, and nine in ten within 7%; the line of largest area was the one that is measured strongest in 8 of 10 crystals (whose spectra we took from memory), and no efficiency was set against a measured one."}, "notes": ["Strongest means of largest area. Widths aren't calculated, and a narrow line may stand taller.", "Only a few kinds of bond are examined in naming a mode's motion, so it may also stretch others.", "Stability away from Γ wasn't calculated.", "The values leave out spin–orbit coupling.", "The remaining notes are on the crystal's structure and ground state.", "The gap in r²SCAN is typically 20 to 30% too narrow, by our tests."], "caution": "Some of these results are doubtful; see the notes after them.", "structure": {"cell": {"a": 16.9, "b": 4.856, "c": 5.547, "beta": 90.03}, "sites": [["Ge", "4a", 0, 0.1912, 0], ["Ta", "4a", 0.1637, 0.2474, 0.3718], ["Ta", "4a", 0.3268, 0.2544, 0.0341], ["O", "4a", 0.0618, 0.0775, 0.2991], ["O", "4a", 0.1348, 0.4578, 0.6354], ["O", "4a", 0.2103, 0.0627, 0.0495], ["O", "4a", 0.2738, 0.436, 0.3448], ["O", "4a", 0.3502, 0.044, 0.7607], ["O", "4a", 0.4235, 0.4244, 0.0804]], "relaxed_in": "r²SCAN", "starting_structure": "a guess, made by putting other elements into another crystal's structure, and relaxing or resizing it with learned potentials"}, "values": {"lines_allowed_by_symmetry": 51, "strongest_line_cm-1": 854, "strongest_line_percent_of_area": 11, "strongest_line_efficiency_1e-9_per_cm_per_sr": 310, "total_efficiency_1e-9_per_cm_per_sr": 2800, "lines": [{"frequency_cm-1": 77, "symmetry": "A′", "area_percent_of_strongest": 44, "kinetic_energy_and_motion": "Ta 48%, Ge 46%"}, {"frequency_cm-1": 85, "symmetry": "A′", "area_percent_of_strongest": 34, "kinetic_energy_and_motion": "Ta 57%, Ge 35%"}, {"frequency_cm-1": 92, "symmetry": "A″", "area_percent_of_strongest": 29, "kinetic_energy_and_motion": "Ta 88%"}, {"frequency_cm-1": 112, "symmetry": "A″", "area_percent_of_strongest": "<1", "kinetic_energy_and_motion": "Ta 70%, Ge 25%"}, {"frequency_cm-1": 117, "symmetry": "A″", "area_percent_of_strongest": 4, "kinetic_energy_and_motion": "Ta 68%, Ge 26%"}, {"frequency_cm-1": 125, "symmetry": "A″", "area_percent_of_strongest": 13, "kinetic_energy_and_motion": "Ge 68%, Ta 20%"}, {"frequency_cm-1": 128, "symmetry": "A′", "area_percent_of_strongest": 47, "kinetic_energy_and_motion": "O 47%, Ge 29%, Ta 24%"}, {"frequency_cm-1": 153, "symmetry": "A′", "area_percent_of_strongest": 29, "kinetic_energy_and_motion": "Ta 45%, O 32%, Ge 23%"}, {"frequency_cm-1": 168, "symmetry": "A″", "area_percent_of_strongest": 8, "kinetic_energy_and_motion": "Ge 46%, Ta 30%, O 24%"}, {"frequency_cm-1": 169, "symmetry": "A′", "area_percent_of_strongest": 45, "kinetic_energy_and_motion": "O 69%, Ta 19%"}, {"frequency_cm-1": 176, "symmetry": "A′", "area_percent_of_strongest": 19, "kinetic_energy_and_motion": "O 69%, Ta 31%"}, {"frequency_cm-1": 187, "symmetry": "A″", "area_percent_of_strongest": 11, "kinetic_energy_and_motion": "Ge 46%, O 31%, Ta 23%"}, {"frequency_cm-1": 189, "symmetry": "A′", "area_percent_of_strongest": 12, "kinetic_energy_and_motion": "Ta 52%, O 27%, Ge 21%"}, {"frequency_cm-1": 201, "symmetry": "A′", "area_percent_of_strongest": 10, "kinetic_energy_and_motion": "Ta 49%, O 30%, Ge 21%"}, {"frequency_cm-1": 211, "symmetry": "A″", "area_percent_of_strongest": 7, "kinetic_energy_and_motion": "O 46%, Ta 35%, Ge 18%"}, {"frequency_cm-1": 226, "symmetry": "A′", "area_percent_of_strongest": 3, "kinetic_energy_and_motion": "O 87%"}, {"frequency_cm-1": 230, "symmetry": "A″", "area_percent_of_strongest": 12, "kinetic_energy_and_motion": "Ta 66%, O 29%"}, {"frequency_cm-1": 242, "symmetry": "A″", "area_percent_of_strongest": 8, "kinetic_energy_and_motion": "O 71%, Ta 28%"}, {"frequency_cm-1": 246, "symmetry": "A″", "area_percent_of_strongest": 8, "kinetic_energy_and_motion": "O 64%, Ta 26%"}, {"frequency_cm-1": 253, "symmetry": "A″", "area_percent_of_strongest": 18, "kinetic_energy_and_motion": "O 82%, Ta 15%"}, {"frequency_cm-1": 256, "symmetry": "A′", "area_percent_of_strongest": 13, "kinetic_energy_and_motion": "O 85%"}, {"frequency_cm-1": 264, "symmetry": "A′", "area_percent_of_strongest": 21, "kinetic_energy_and_motion": "Ta 41%, O 38%, Ge 21%"}, {"frequency_cm-1": 266, "symmetry": "A′", "area_percent_of_strongest": 18, "kinetic_energy_and_motion": "O 78%"}, {"frequency_cm-1": 300, "symmetry": "A′", "area_percent_of_strongest": 31, "kinetic_energy_and_motion": "O 94%"}, {"frequency_cm-1": 305, "symmetry": "A″", "area_percent_of_strongest": 6, "kinetic_energy_and_motion": "O 82%"}, {"frequency_cm-1": 327, "symmetry": "A′", "area_percent_of_strongest": 2, "kinetic_energy_and_motion": "O 79%; stretches Ge–O"}, {"frequency_cm-1": 337, "symmetry": "A′", "area_percent_of_strongest": 4, "kinetic_energy_and_motion": "O 81%"}, {"frequency_cm-1": 338, "symmetry": "A″", "area_percent_of_strongest": 10, "kinetic_energy_and_motion": "O 90%"}, {"frequency_cm-1": 348, "symmetry": "A″", "area_percent_of_strongest": 5, "kinetic_energy_and_motion": "O 85%"}, {"frequency_cm-1": 368, "symmetry": "A′", "area_percent_of_strongest": 7, "kinetic_energy_and_motion": "O 69%, Ta 16%, Ge 15%"}, {"frequency_cm-1": 387, "symmetry": "A″", "area_percent_of_strongest": "<1", "kinetic_energy_and_motion": "O 85%"}, {"frequency_cm-1": 398, "symmetry": "A′", "area_percent_of_strongest": 51, "kinetic_energy_and_motion": "O 87%"}, {"frequency_cm-1": 421, "symmetry": "A″", "area_percent_of_strongest": "<1", "kinetic_energy_and_motion": "O 94%"}, {"frequency_cm-1": 434, "symmetry": "A″", "area_percent_of_strongest": 2, "kinetic_energy_and_motion": "O 98%"}, {"frequency_cm-1": 448, "symmetry": "A′", "area_percent_of_strongest": 18, "kinetic_energy_and_motion": "O 98%; stretches Ta–O"}, {"frequency_cm-1": 450, "symmetry": "A″", "area_percent_of_strongest": 8, "kinetic_energy_and_motion": "O 97%; stretches Ta–O"}, {"frequency_cm-1": 461, "symmetry": "A″", "area_percent_of_strongest": 2, "kinetic_energy_and_motion": "O 94%; stretches Ge–O and Ta–O"}, {"frequency_cm-1": 465, "symmetry": "A′", "area_percent_of_strongest": 6, "kinetic_energy_and_motion": "O 99%; stretches Ta–O"}, {"frequency_cm-1": 465, "symmetry": "A″", "area_percent_of_strongest": 5, "kinetic_energy_and_motion": "O 98%; stretches Ta–O"}, {"frequency_cm-1": 484, "symmetry": "A″", "area_percent_of_strongest": 10, "kinetic_energy_and_motion": "O 97%; stretches Ta–O"}, {"frequency_cm-1": 500, "symmetry": "A′", "area_percent_of_strongest": 8, "kinetic_energy_and_motion": "O 96%; stretches Ta–O"}, {"frequency_cm-1": 568, "symmetry": "A″", "area_percent_of_strongest": 20, "kinetic_energy_and_motion": "O 97%; stretches Ta–O"}, {"frequency_cm-1": 577, "symmetry": "A′", "area_percent_of_strongest": 42, "kinetic_energy_and_motion": "O 99%; stretches Ta–O"}, {"frequency_cm-1": 578, "symmetry": "A″", "area_percent_of_strongest": 18, "kinetic_energy_and_motion": "O 98%; stretches Ta–O"}, {"frequency_cm-1": 668, "symmetry": "A′", "area_percent_of_strongest": 31, "kinetic_energy_and_motion": "O 98%; stretches Ta–O"}, {"frequency_cm-1": 697, "symmetry": "A′", "area_percent_of_strongest": 38, "kinetic_energy_and_motion": "O 96%; stretches Ta–O"}, {"frequency_cm-1": 712, "symmetry": "A″", "area_percent_of_strongest": 16, "kinetic_energy_and_motion": "O 95%; stretches Ta–O"}, {"frequency_cm-1": 714, "symmetry": "A′", "area_percent_of_strongest": 44, "kinetic_energy_and_motion": "O 97%; stretches Ta–O"}, {"frequency_cm-1": 854, "symmetry": "A′", "area_percent_of_strongest": 100, "kinetic_energy_and_motion": "O 95%; stretches Ta–O and Ge–O"}, {"frequency_cm-1": 907, "symmetry": "A″", "area_percent_of_strongest": 3, "kinetic_energy_and_motion": "O 99%; stretches Ta–O"}, {"frequency_cm-1": 936, "symmetry": "A″", "area_percent_of_strongest": 1, "kinetic_energy_and_motion": "O 99%; stretches Ta–O"}], "optical_modes_by_where_symmetry_allows_them": {"Raman and infrared": "25A′ + 26A″"}, "mean_electronic_permittivity": 5.27}, "ground_state": {"method": "r²SCAN", "program": "dft", "energy_above_hull_meV_per_atom": 18, "magnetic_order": "none"}, "notes_on_the_results": {"notes": ["In the vibration at 854 cm⁻¹, with the largest move of an atom taken as 0.1 Å, the first-order changes of length include −0.02 to +0.10 Å for Ta–O (1.85 to 2.18 Å long, and changing most at 1.85) and −0.10 to −0.01 Å for Ge–O (1.88 to 2.04 Å long, and changing most at 1.88).", "With a least direct gap of only 2.68 eV in r²SCAN, the Raman strengths are rough, and in our test a gap of 1.2 eV gave ZnO the wrong strongest line. They grow fast as a gap narrows, so any error in the gap shows in them, and a laser of 2.33 eV that is near the real gap, or above it, gives other strengths, by resonance.", "Polar modes are given at their transverse frequencies, with only the Raman area that is scattered within about 15 cm⁻¹ of those. Their longitudinal and oblique waves scatter at other frequencies, up to 944 cm⁻¹, and are left out of the lines, the total and the shares."]}, "run_times": {"this_property": ["r²SCAN DFPT Γ-point phonons, permittivity and Born charges with their ground state (18 atoms, 72 k-points, further k-points of its own for the field's response): 71 s on 16 vCPUs (AMD EPYC).", "r²SCAN DFPT Raman tensors and χ⁽²⁾ with their ground state (18 atoms, 36 k-points, further k-points of its own for the field's response): 3.0 min on 16 vCPUs (AMD EPYC).", "Together these used 66 vCPU-minutes."]}}